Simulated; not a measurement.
{"series": "The size of Ti on a site of B in crystals with a gap, at the charge 0", "what_changes": "the host", "about": "These values are gathered from the members' own records, and the series may have further members that aren't given here. A pair of members is compared in the methods that have both. The methods disagree on it if two put it in opposite orders, each by more than any stated margin, and it's otherwise too close to tell if one is within that margin. Signs are counted likewise. A percentage is null where the mean size is within the margin. Agreement between methods doesn't show that they're right.", "quantities": [{"quantity": "the relaxation volume, in Å³", "methods_and_checks": ["Plane-wave PAW DFT, from supercells' stresses, with each method on its own lattice. Against measurements, and as a share of their mean size, HSE06 missed the volumes of 12 dopants in Si, Ge, GaAs and diamond by 20% on average, the pressure shifts of 16 levels in Si, Ge, GaAs and InP by 19%, and the traceless dipoles of 6 defects in Si and diamond by 26%, with every clear sign right. Most of those levels' shifts are largely the band's own. No other host was checked, and so no oxide or nitride."], "members": [{"member": "zinc-blende BAs", "HSE06": 20.9, "DD-r²SCAN": 20.9, "r²SCAN": 20.9}, {"member": "zinc-blende BN", "HSE06": 12.1, "DD-r²SCAN": 12.1, "r²SCAN": 12.2}], "agreement": {"margin": 0.7, "all methods": {"on_each_member's_sign": {"agree": 2, "disagree": 0}, "on_each_pair's_order": {"agree": 1, "disagree": 0}}, "DD-r²SCAN against HSE06": {"on_each_member's_sign": {"agree": 2, "disagree": 0}, "on_each_pair's_order": {"agree": 1, "disagree": 0}, "mean_difference": 0.0, "mean_absolute_difference_as_percent_of_the_mean_size": 0.0, "mean_absolute_difference_in_changes_between_members_as_percent_of_their_mean_size": 0.0}, "r²SCAN against HSE06": {"on_each_member's_sign": {"agree": 2, "disagree": 0}, "on_each_pair's_order": {"agree": 1, "disagree": 0}, "mean_difference": 0.05, "mean_absolute_difference_as_percent_of_the_mean_size": 0.3, "mean_absolute_difference_in_changes_between_members_as_percent_of_their_mean_size": 1.1}}}]}